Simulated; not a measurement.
{"reaction": "SiF4 + BCl3 → SiClF3 + BCl2F", "what": "Exchange of ligands in the gas: F on Si changes places with Cl on the B of BCl3.", "about": "One reaction of two uncharged molecules in the gas. The first is a precursor for atomic layer or chemical vapour deposition, a fragment of one or the product of its earlier exchanges, and the other a co-reactant, etchant, by-product or radical that it may meet. Such reactions run where doses overlap, and are only analogues of those on a surface. The reaction was listed by rule, so the same pair may react faster in another way, and its molecules may never have been made. Each is taken as a monomer, though some, such as BH3 and many of Al's, dimerise. Formulas show which atoms are joined, and no multiple bonds.", "method": {"program": "PySCF 2.15.1, in Gaussian basis sets with density fitting. Elements beyond Kr have scalar-relativistic core potentials, and lighter ones no relativity.", "search": "The learned potential OrbMol-v2 searched each molecule's shapes, conformers and spins. It sought the path from random guesses with the bonds half made, and by drawing the free molecules together, and followed each saddle down on both sides. Isomers of one complex are taken to interconvert freely.", "structures": "The lowest few forms of each molecule and the lowest path's saddles were relaxed in ωB97X-D3(BJ), in def2-TZVP with def2-SVP on C and H. So were that path's intermediates, and the reactants' complex and the deepest one where the potential binds them by over 34 kJ/mol, in one whole spin. That functional also gave the harmonic vibrations (by finite differences), the dipoles, the Mayer bond orders and the Hirshfeld charges, whose free atoms are spherical, spin-restricted Hartree–Fock ones.", "energies": "Single points on those structures in def2-TZVPD, with no counterpoise correction. ωB97M-V is the main method, and each molecule has the spin that is lowest in it. Open shells are unrestricted, and so is a singlet saddle, pair's complex or molecule with a partly filled d shell, where ωB97X-D3(BJ) finds that lower. Those states were tested for stability only in that functional, from which the others start. The d⁰ molecules of Cr, Ru and Os were tested too, unless a doubt says otherwise, but are taken as open shells only where all four functionals prefer that by 8 kJ/mol or more, since exact exchange favours it. Other singlet molecules are restricted and untested. r²SCAN has no exact exchange, and usually puts barriers too low. Spin–orbit coupling is left out, but for the levels of free O, OH and halogen atoms, which are from separate first-order PBE0 runs in our DFT code.", "CCSD(T)": "On restricted Hartree–Fock orbitals with a frozen core, in def2-TZVPP, plus MP2's change on going to def2-QZVPP. It isn't extrapolated to a complete basis. Transition metals' outer s and p shells, and the d shells of Ga to Br and In to I, are correlated in these valence bases with no counterpoise correction, which overbinds their saddles and complexes (by up to 26 kJ/mol, or 39%, in a few tests in MP2).", "thermal_terms": "Ideal gases at 1 bar, of rigid rotors with unscaled harmonic vibrations, each in one conformer. The entropy of modes under about 100 cm⁻¹ is damped by Grimme's formula. All the methods share these terms.", "rates": "Transition-state theory from the free reactants over each saddle, with Eckart's tunnelling. That is in series with their meeting, as hard spheres 5 Å across, and with the products' parting, by detailed balance with such a meeting (or for a single product, with its falling apart at kT/h). They're forward rates, in the limit of high pressure, with any complex in a steady state. An error of 10 kJ/mol changes one eightfold at 300 °C. The shared entropies' error can be tenfold too, and isn't in the spread."}, "known_errors": ["Against measurements on small molecules, ωB97M-V missed three of our five marks. Its reaction enthalpies are off by 7 kJ/mol on average (8%) in 27 cases with no transition metal, which passed, and by 20 (24%) in 14 with one, which missed. Its 16 rates of abstraction are off threefold on average, which passed. Its 12 other rates are off twentyfold, and their changes between like cases by 106%, which missed. The worst are its only two of transition metals: Ti(NMe2)4 with NH3 is ten million times too slow, for no known reason, and Fe(CO)4 with H2, which changes spin, 20,000 times too fast. Its 20 activation energies are off by 7 kJ/mol (42%), which missed. In that order CCSD(T), which lacks that Ti case, is off by 6%, 16%, elevenfold, eightfold and 21%. Four more cases have no calculated rate. Nearly all the rates are of silanes and germanes, and none is of Mo, W, Ru, Rh or Ir, nor of an exchange between centres, a silylation, an addition to an oxo or a transfer of O.", "In 47 random cases with a rate, most of them small, a separate search from other random starts gave one over ten times higher in 1 (2%), by 300,000 times, and over ten times lower in 2.", "DFT refines only the potential's lowest saddle for a stage, unless that fails. "], "molecules": {"SiF4": {"spin": "singlet", "reacting_bonds": ["Si–F 1.57 Å, order 1.20"], "charges_e": ["Si +0.69"], "dipole_D": 0.0, "symmetry_number": 12}, "BCl3": {"spin": "singlet", "reacting_bonds": ["B–Cl 1.74 Å, order 1.33"], "charges_e": ["B +0.16"], "dipole_D": 0.0, "symmetry_number": 6}, "SiClF3": {"spin": "singlet", "reacting_bonds": ["Si–Cl 2.00 Å, order 1.28"], "charges_e": ["Si +0.59"], "dipole_D": 0.63, "symmetry_number": 3}, "BCl2F": {"spin": "singlet", "reacting_bonds": ["B–F 1.32 Å, order 1.27"], "charges_e": ["B +0.25"], "dipole_D": 0.28, "symmetry_number": 2}}, "reaction_enthalpy_at_298_K_kJ_mol": {"ωB97M-V": -8.0, "PW6B95-D3(BJ)": -6.6, "PBE0-D3(BJ)": -6.3, "r²SCAN-D4": -5.9, "CCSD(T)": 0.2, "range": "8.2 kJ/mol, of values near zero", "signs": "too near zero to tell"}, "of_which_zero_point_kJ_mol": 0.5, "reaction_entropy_at_298_K_J_mol_K": 21.4, "ωB97M-V_reaction_free_energy_at_1_bar_kJ_mol": {"100 °C": -16.0, "200 °C": -18.1, "300 °C": -20.3, "400 °C": -22.4}, "paths": [{"whole_spin": "singlet", "tries": 192, "path": "The lowest found. A lower one may exist.", "stages": [{"saddle_between": "the reactants' complex and the products' complex, by descents in DFT", "imaginary_mode_cm-1": "116i", "enthalpy_over_the_free_reactants_at_298_K_kJ_mol": {"ωB97M-V": 106.1, "PW6B95-D3(BJ)": 108.7, "PBE0-D3(BJ)": 108.6, "r²SCAN-D4": 107.4, "CCSD(T)": 124.7, "range": "18.6 kJ/mol, 17% of their mean size", "signs": "agree"}, "of_which_zero_point_kJ_mol": 2.2, "entropy_at_298_K_J_mol_K": -158.4, "parting": ["Si–F 1.80 Å, order 0.65", "B–Cl 1.93 Å, order 0.84"], "forming": ["Si–Cl 2.31 Å, order 0.68", "B–F 1.56 Å, order 0.64"], "charge_on_the_first_reactants_atoms_e": 0.0, "structure_Å": "F 0.00 0.00 0.00; Si -0.56 -1.10 -0.99; F -1.74 -0.51 -1.84; F 0.73 -1.28 -1.89; F -0.87 -2.85 -1.27; Cl -1.08 -4.82 0.57; B -1.86 -3.46 -0.24; Cl -3.43 -3.69 -1.01; Cl -1.79 -1.84 0.82"}]}], "rates": {"°C": [100, 200, 300, 400], "log10_rate_constant_cm3_per_molecule_and_s": {"ωB97M-V": [-29.6, -26.3, -24.1, -22.5], "PW6B95-D3(BJ)": [-29.9, -26.6, -24.3, -22.7], "PBE0-D3(BJ)": [-29.9, -26.6, -24.3, -22.7], "r²SCAN-D4": [-29.8, -26.4, -24.2, -22.6], "CCSD(T)": [-32.2, -28.3, -25.8, -24.0], "range": [2.6, 2.0, 1.7, 1.5]}, "ωB97M-V_log10_chance_per_collision": [-20.1, -16.8, -14.7, -13.1], "ωB97M-V_limited_at_300_°C_by": "a saddle", "ωB97M-V_tunnelling_factor_at_the_highest_saddle": [1.0, 1.0, 1.0, 1.0]}, "run_times": ["search over shapes, conformers and spins, with the learned potential OrbMol-v2, 4 runs (4 to 5 atoms): 11 to 21 s each on 4 vCPUs (AMD EPYC).", "ωB97X-D3(BJ) relaxations and vibrations, and single points in four functionals, in PySCF, 2 runs (5 atoms): 58 to 79 s each on 8 vCPUs (AMD EPYC).", "ωB97X-D3(BJ) relaxations and vibrations, and single points in four functionals, in PySCF, 2 runs (4 atoms): 60 to 66 s each on 4 vCPUs (AMD EPYC).", "search for a reaction's path, with the learned potential OrbMol-v2, 2 runs (9 atoms): 98 to 293 s each on 16 vCPUs (AMD EPYC, Intel Xeon).", "ωB97X-D3(BJ) saddle search and vibrations, and single points in four functionals, in PySCF (9 atoms): 1,071 s on 16 vCPUs (AMD EPYC).", "CCSD(T) in a triple-zeta basis, and MP2 in that and a quadruple-zeta one, in PySCF (9 atoms): 1,703 s on 16 vCPUs (Intel Xeon).", "CCSD(T) in a triple-zeta basis, and MP2 in that and a quadruple-zeta one, in PySCF, 2 runs (5 atoms): 86 to 111 s each on 8 vCPUs (AMD EPYC).", "CCSD(T) in a triple-zeta basis, and MP2 in that and a quadruple-zeta one, in PySCF, 2 runs (4 atoms): 59 to 63 s each on 4 vCPUs (AMD EPYC)."]}